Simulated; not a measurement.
{"reaction": "ZrHCl3 + H2 → ZrH2Cl2 + HCl", "what": "Hydrogenolysis in the gas: one H of H2 takes the place of Cl on Zr, and that leaves with the other.", "about": "One reaction of two uncharged molecules in the gas. The first is a precursor for atomic layer or chemical vapour deposition, a fragment of one or the product of its earlier exchanges, and the other a co-reactant, etchant, by-product or radical that it may meet. Such reactions run where doses overlap, and are only analogues of those on a surface. The reaction was listed by rule, so the same pair may react faster in another way, and its molecules may never have been made. Each is taken as a monomer, though some, such as BH3 and many of Al's, dimerise. Formulas show which atoms are joined, and no multiple bonds.", "method": {"program": "PySCF 2.15.1, in Gaussian basis sets with density fitting. Elements beyond Kr have scalar-relativistic core potentials, and lighter ones no relativity.", "search": "The learned potential OrbMol-v2 searched each molecule's shapes, conformers and spins. It sought the path from random guesses with the bonds half made, and by drawing the free molecules together, and followed each saddle down on both sides. Isomers of one complex are taken to interconvert freely.", "structures": "The lowest few forms of each molecule and the lowest path's saddles were relaxed in ωB97X-D3(BJ), in def2-TZVP with def2-SVP on C and H. So were that path's intermediates, and the reactants' complex and the deepest one where the potential binds them by over 34 kJ/mol, in one whole spin. That functional also gave the harmonic vibrations (by finite differences), the dipoles, the Mayer bond orders and the Hirshfeld charges, whose free atoms are spherical, spin-restricted Hartree–Fock ones.", "energies": "Single points on those structures in def2-TZVPD, with no counterpoise correction. ωB97M-V is the main method, and each molecule has the spin that is lowest in it. Open shells are unrestricted, and so is a singlet saddle, pair's complex or molecule with a partly filled d shell, where ωB97X-D3(BJ) finds that lower. Those states were tested for stability only in that functional, from which the others start. The d⁰ molecules of Cr, Ru and Os were tested too, unless a doubt says otherwise, but are taken as open shells only where all four functionals prefer that by 8 kJ/mol or more, since exact exchange favours it. Other singlet molecules are restricted and untested. r²SCAN has no exact exchange, and usually puts barriers too low. Spin–orbit coupling is left out, but for the levels of free O, OH and halogen atoms, which are from separate first-order PBE0 runs in our DFT code.", "CCSD(T)": "On restricted Hartree–Fock orbitals with a frozen core, in def2-TZVPP, plus MP2's change on going to def2-QZVPP. It isn't extrapolated to a complete basis. Transition metals' outer s and p shells, and the d shells of Ga to Br and In to I, are correlated in these valence bases with no counterpoise correction, which overbinds their saddles and complexes (by up to 26 kJ/mol, or 39%, in a few tests in MP2).", "thermal_terms": "Ideal gases at 1 bar, of rigid rotors with unscaled harmonic vibrations, each in one conformer. The entropy of modes under about 100 cm⁻¹ is damped by Grimme's formula. All the methods share these terms.", "rates": "Transition-state theory from the free reactants over each saddle, with Eckart's tunnelling. That is in series with their meeting, as hard spheres 5 Å across, and with the products' parting, by detailed balance with such a meeting (or for a single product, with its falling apart at kT/h). They're forward rates, in the limit of high pressure, with any complex in a steady state. An error of 10 kJ/mol changes one eightfold at 300 °C. The shared entropies' error can be tenfold too, and isn't in the spread."}, "known_errors": ["Against measurements on small molecules, ωB97M-V missed three of our five marks. Its reaction enthalpies are off by 7 kJ/mol on average (8%) in 27 cases with no transition metal, which passed, and by 20 (24%) in 14 with one, which missed. Its 16 rates of abstraction are off threefold on average, which passed. Its 12 other rates are off twentyfold, and their changes between like cases by 106%, which missed. The worst are its only two of transition metals: Ti(NMe2)4 with NH3 is ten million times too slow, for no known reason, and Fe(CO)4 with H2, which changes spin, 20,000 times too fast. Its 20 activation energies are off by 7 kJ/mol (42%), which missed. In that order CCSD(T), which lacks that Ti case, is off by 6%, 16%, elevenfold, eightfold and 21%. Four more cases have no calculated rate. Nearly all the rates are of silanes and germanes, and none is of Mo, W, Ru, Rh or Ir, nor of an exchange between centres, a silylation, an addition to an oxo or a transfer of O.", "In 47 random cases with a rate, most of them small, a separate search from other random starts gave one over ten times higher in 1 (2%), by 300,000 times, and over ten times lower in 2.", "DFT refines only the potential's lowest saddle for a stage, unless that fails. "], "molecules": {"ZrHCl3": {"spin": "singlet", "reacting_bonds": ["Zr–Cl 2.31 Å, order 1.11"], "charges_e": ["Zr +0.64"], "dipole_D": 0.07, "symmetry_number": 3}, "H2": {"spin": "singlet", "reacting_bonds": ["H–H 0.76 Å, order 1.00"], "dipole_D": 0.0, "symmetry_number": 2}, "ZrH2Cl2": {"spin": "singlet", "reacting_bonds": ["Zr–H 1.83 Å, order 0.97"], "charges_e": ["Zr +0.67"], "dipole_D": 0.38, "symmetry_number": 2}, "HCl": {"spin": "singlet", "reacting_bonds": ["H–Cl 1.28 Å, order 0.99"], "dipole_D": 1.26, "symmetry_number": 1}}, "reaction_enthalpy_at_298_K_kJ_mol": {"ωB97M-V": 195.9, "PW6B95-D3(BJ)": 203.4, "PBE0-D3(BJ)": 199.7, "r²SCAN-D4": 210.7, "CCSD(T)": 203.7, "range": "14.8 kJ/mol, 7% of their mean size", "signs": "agree"}, "of_which_zero_point_kJ_mol": 3.0, "reaction_entropy_at_298_K_J_mol_K": 28.4, "ωB97M-V_reaction_free_energy_at_1_bar_kJ_mol": {"100 °C": 185.1, "200 °C": 182.0, "300 °C": 179.1, "400 °C": 176.1}, "paths": [{"whole_spin": "singlet", "tries": 64, "path": "The lowest found. A lower one may exist.", "stages": [{"no_barrier": "On the potential the free products can fall together into the reactants' complex with no barrier. ωB97X-D3(BJ) single points at 21 places on that approach, from +0 to -217 kJ/mol over those molecules in their lowest spins, show none over 4 kJ/mol, though one between two of them wouldn't show, and that functional and basis tend to bind more than ωB97M-V does."}]}], "rates": {"no_saddle": "The methods enter only by the reaction's free energy, so their agreement says nothing of the rate's error.", "°C": [100, 200, 300, 400], "log10_rate_constant_cm3_per_molecule_and_s": {"ωB97M-V": [-35.3, -29.4, -25.6, -22.9], "PW6B95-D3(BJ)": [-36.3, -30.3, -26.3, -23.5], "PBE0-D3(BJ)": [-35.8, -29.9, -26.0, -23.2], "r²SCAN-D4": [-37.4, -31.1, -27.0, -24.1], "CCSD(T)": [-36.4, -30.3, -26.3, -23.5], "range": [2.1, 1.7, 1.4, 1.2]}, "ωB97M-V_log10_chance_per_collision": [-26.5, -20.7, -16.9, -14.3], "ωB97M-V_limited_at_300_°C_by": "the products' parting, so this is only a ceiling, and the need to line up can make the real rate far lower"}, "run_times": ["search over shapes, conformers and spins, with the learned potential OrbMol-v2, 4 runs (2 to 5 atoms): 10 to 18 s each on 4 vCPUs (AMD EPYC, Intel Xeon).", "ωB97X-D3(BJ) relaxations and vibrations, and single points in four functionals, in PySCF (5 atoms): 91 s on 8 vCPUs (AMD EPYC).", "ωB97X-D3(BJ) relaxations and vibrations, and single points in four functionals, in PySCF, 3 runs (2 to 5 atoms): 8 to 141 s each on 4 vCPUs (AMD EPYC, Intel Xeon).", "search for a reaction's path, with the learned potential OrbMol-v2 (7 atoms): 142 s on 16 vCPUs (AMD EPYC).", "ωB97X-D3(BJ) single points along a path, in PySCF (7 atoms): 171 s on 8 vCPUs (AMD EPYC).", "CCSD(T) in a triple-zeta basis, and MP2 in that and a quadruple-zeta one, in PySCF (5 atoms): 118 s on 8 vCPUs (AMD EPYC).", "CCSD(T) in a triple-zeta basis, and MP2 in that and a quadruple-zeta one, in PySCF, 3 runs (2 to 5 atoms): 4 to 176 s each on 4 vCPUs (AMD EPYC, Intel Xeon)."]}